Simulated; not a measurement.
{"material": "C2/m Hf₂Te(001) on P-3m1 Ge₂Sb₂Te₅(0001)", "family": "metals on semiconductors and insulators", "design": {"substrate": "Ge2Sb2Te5", "film": "Hf2Te", "fit": 1}, "method": "One abrupt interface between two stoichiometric slabs in vacuum, at 0 K, with the film strained to the substrate. Indices are on the axes of each space group's standard setting. Each crystal was relaxed beforehand in r²SCAN+rVV10 in VASP. The learned potential PET-MAD ranked its faces and endings, and with D3 chose the arrangement, and but for magnetic metals and some other magnets set the film's thinning and inner displacements and each slab's far face, which DFT holds as they are. r²SCAN+rVV10 in our DFT code (PAW, 480 eV, dipole correction) relaxed up to 6 Å on each side of the interface, and the same atoms of each slab alone, for up to three pairs of endings. The values are those of the pair with the highest work of separation less the cost of its two cuts, which is the potential's less what the bare slabs gain in DFT. Band edges are those of the unstrained bulk crystals in HSE06, plus any spin–orbit shift from r²SCAN in VASP, lined up by the atoms' potentials in each slab's middle, and followed to the interface along any field there.", "check_against_measurements": {"summary": "The barriers were compared with published measurements on 249 pairs, whatever face was measured and with a pair's two barriers related by its measured gap, and were 0.45 eV off for electrons and 0.53 for holes (root mean square), with the largest misses on wide gaps. Their differences between two substrates under one metal beat predicting none, though for electrons only narrowly without the gaps of over 5 eV, but those between two metals on one substrate didn't: they were 0.44 eV off against 0.38, though 70% of those measured at 0.2 eV or more had the right sign. The works were compared with those of 62 pairs, mostly from liquid drops on ceramics or glass and then raised by 28% (the median by which the solid metals' calculated surface energies exceed their liquids' measured surface tensions), and were 0.76 J/m² too high on average, most of all on nitrides, SiC and diamond, and their differences were worse than predicting none (1.04 against 0.54 J/m²). The dipole is unchecked. Where two metals' barriers were calculated to differ by 0.65 eV or more, the measured difference was typically a third of that, so a ranking of metals is the calculation's, and may not hold in real contacts. The 25 electron barriers that were calculated at 0.6 eV or less, with 1.5 eV or more for holes, were 0.5 eV too low on average. About a fifth of the library was added after this comparison: most of its magnets, ordered alloys and semimetals, every crystal of over 24 atoms, and those with Pr, Nd or a noble gas. Eleven electron barriers with those metals, seven of them Cr's, were then 0.77 eV off, or 0.43 without Cr on BN, which was 2.2 eV too low. Three more were stopped unfinished.", "properties": {"electron barrier": {"bar": "missed, with an error in a change of substrate of 0.63 eV, against a bar of 0.40 and 1.31 for predicting no change", "least_change_taken_as_resolved": "0.65 eV"}, "hole barrier": {"bar": "missed, with an error in a change of substrate of 0.80 eV, against a bar of 0.40 and 1.71 for predicting no change", "least_change_taken_as_resolved": "0.8 eV"}}, "failed": {"a barrier's change between two metals on one substrate": "an error of 0.44 eV, against a bar of 0.40 and 0.38 for predicting no change", "work of separation": "an error in a change of 1.04 J/m², against a bar of 0.45 and 0.54 for predicting no change"}}, "known_limit": "Against measurements of liquid metals on crystals with a gap, this method's works of separation did worse than predicting no change. They are those of ideal, clean faces, and can be many times the measured ones, above all on diamond, SiC and nitrides.", "warnings": ["Spin–orbit coupling may close or invert Ge₂Sb₂Te₅'s gap, which these edges don't allow for, so they may be out by a few tenths of an eV.", "Ge₂Sb₂Te₅ is a small ordered cell, which stands for a crystal whose mixed atoms are usually disordered. Its gap and band edges may differ from a random one's by a few tenths of an eV.", "Nothing tests how far the two crystals would react in time, or whether this interface could be grown. Other faces, endings or oxygen contents can give very different values."], "caution": "Some of these results are doubtful; see the notes after them.", "substrate": {"formula": "Ge2Sb2Te5", "space_group": "P-3m1", "lattice_lengths_A": [4.243, 4.243, 17.33], "face": "(0001)", "cells_in_the_ending": 1, "outer_planes_before_relaxing": "Te, Sb at 1.7 Å", "on_the_relaxed_bare_face": "each element's outermost atom lies at a depth of 0.0 Å for Te, 1.7 Å for Sb and 5.4 Å for Ge", "hse06_gap_eV": 0.33, "r2scan_rvv10_gap_without_spin_orbit_coupling_eV": 0.37, "spin_orbit_coupling_included": true, "bare_ionisation_energy_eV": 4.66, "bare_electron_affinity_eV": 4.33}, "film": {"formula": "Hf2Te", "space_group": "C2/m", "lattice_lengths_A": [15.157, 3.735, 10.036], "face": "(001)", "cells_in_the_ending": 1, "outer_planes_before_relaxing": "HfTe, Te at 0.7 Å, Hf at 2.2 Å, Hf at 2.6 Å", "on_the_relaxed_bare_face": "each element's outermost atom lies at a depth of 0.0 Å for Te and 0.3 Å for Hf", "note": "The lattice lengths are the unstrained crystal's, and the bare levels the strained film's.", "bare_work_function_eV": 3.4}, "fit": "4 cells of Hf₂Te(001) on 7 of Ge₂Sb₂Te₅(0001), with [010] along [1-100], in 109.2 Å² and 222 atoms; the film is strained by −1.6% and −2.0% in the plane and +1.3% along its normal", "values": {"electron_barrier_eV": -0.13, "hole_barrier_eV": 0.47, "work_of_separation_J_per_m2": 0.64, "shortest_distance_across_A": 2.89, "interface_dipole_eV": -0.79}, "standard_errors": {"electron_barrier_eV": 0.2, "hole_barrier_eV": 0.2, "interface_dipole_eV": 0.2}, "definitions": {"electron_barrier_eV": "The substrate's conduction edge less the Fermi level.", "hole_barrier_eV": "The Fermi level less the substrate's valence edge.", "work_of_separation_J_per_m2": "The energy to part the interface into two relaxed slabs, with the film still strained.", "shortest_distance_across_A": "The shortest distance between an atom of the substrate and one of the film.", "interface_dipole_eV": "How far joining raises the film's levels against the substrate's, from where a common vacuum level puts them.", "standard_errors": "Rough allowances for tied endings, a field in a slab, charge in r²SCAN's bands or a semimetal's gap on the k-mesh. They aren't statistical, and leave out the method's own error."}, "search": ["the learned potential PET-MAD, with D3's dispersion, relaxed 32 placings, and has a work of separation of 0.77 J/m² for this one", "Ge₂Sb₂Te₅ ends, before relaxing and in one cell of its face, in Te, Sb at 1.7 Å", "Hf₂Te ends, before relaxing and in one cell of its face, in HfTe, Te at 0.7 Å, Hf at 2.2 Å, Hf at 2.6 Å"], "other_endings": [], "bonding": "shortest distance across 2.89 Å (Hf–Te, the film's atom first); contacts within 1.17 times their covalent radii and 0.7 Å of both atoms' shortest: Hf–Te 6.4 per nm² at 2.89–3.32 Å", "structure": {"cell_A": [[0.0, 7.35, 0.0], [-14.851, -3.675, 0.0], [0.0, 0.0, 67.2]], "symbols": "Te Sb Te Ge Te Ge Te Sb Te Te Sb Te Ge Te Ge Te Sb Te Te Sb Te Ge Te Ge Te Sb Te Te Sb Te Ge Te Ge Te Sb Te Te Sb Te Ge Te Ge Te Sb Te Te Sb Te Ge Te Ge Te Sb Te Te Sb Te Ge Te Ge Te Sb Te Te Sb Te Ge Te Ge Te Sb Te Te Sb Te Ge Te Ge Te Sb Te Te Sb Te Ge Te Ge Te Sb Te Te Sb Te Ge Te Ge Te Sb Te Te Sb Te Ge Te Ge Te Sb Te Te Sb Te Ge Te Ge Te Sb Te Te Sb Te Ge Te Ge Te Sb Te Hf Te Te Hf Hf Hf Hf Hf Hf Te Te Hf Hf Te Te Hf Hf Hf Hf Hf Hf Te Te Hf Hf Te Te Hf Hf Hf Hf Hf Hf Te Te Hf Hf Te Te Hf Hf Hf Hf Hf Hf Te Te Hf Hf Te Te Hf Hf Hf Hf Hf Hf Te Te Hf Hf Te Te Hf Hf Hf Hf Hf Hf Te Te Hf Hf Te Te Hf Hf Hf Hf Hf Hf Te Te Hf Hf Te Te Hf Hf Hf Hf Hf Hf Te Te Hf", "substrate_atoms": 126, "positions_from_the_learned_potential_A": [[-10.6, 1.23, 7.49], [-12.72, 0.0, 9.19], [-12.73, 2.45, 11.21], [-10.61, 1.22, 12.87], [-12.73, -0.0, 14.59], [-12.73, 2.45, 16.3], [-10.61, 1.22, 17.96], [-12.73, -0.0, 19.99], [-12.73, 2.45, 21.7], [-10.61, 1.22, 24.81], [-12.73, -0.0, 26.51], [-12.73, 2.45, 28.54], [-10.61, 1.22, 30.2], [-12.73, -0.0, 31.92], [-12.73, 2.45, 33.63], [-10.56, 1.19, 35.35], [-12.64, -0.12, 37.42], [-13.13, 2.57, 39.35], [-6.36, 1.23, 7.49], [-8.48, 0.0, 9.19], [-8.48, 2.45, 11.21], [-6.36, 1.22, 12.87], [-8.49, -0.0, 14.59], [-8.49, 2.45, 16.3], [-6.36, 1.22, 17.96], [-8.49, -0.0, 19.99], [-8.49, 2.45, 21.7], [-6.36, 1.22, 24.81], [-8.49, -0.0, 26.51], [-8.49, 2.45, 28.54], [-6.36, 1.22, 30.2], [-8.49, -0.0, 31.92], [-8.49, 2.45, 33.63], [-6.35, 1.3, 35.28], [-8.42, 0.07, 37.3], [-8.27, 2.4, 39.28], [-8.48, 4.9, 7.49], [-10.6, 3.68, 9.19], [-10.61, -1.22, 11.21], [-8.49, 4.9, 12.87], [-10.61, 3.67, 14.59], [-10.61, -1.22, 16.3], [-8.49, 4.9, 17.96], [-10.61, 3.67, 19.99], [-10.61, -1.22, 21.7], [-8.49, 4.9, 24.81], [-10.61, 3.67, 26.51], [-10.61, -1.22, 28.54], [-8.49, 4.9, 30.2], [-10.61, 3.67, 31.92], [-10.61, -1.22, 33.63], [-8.56, 4.89, 35.4], [-10.55, 3.67, 37.27], [-10.4, -1.24, 38.9], [-2.12, 1.23, 7.49], [-4.24, 0.0, 9.19], [-4.24, 2.45, 11.21], [-2.12, 1.22, 12.87], [-4.24, -0.0, 14.59], [-4.24, 2.45, 16.3], [-2.12, 1.22, 17.96], [-4.24, -0.0, 19.99], [-4.24, 2.45, 21.7], [-2.12, 1.22, 24.81], [-4.24, -0.0, 26.51], [-4.24, 2.45, 28.54], [-2.12, 1.22, 30.2], [-4.24, -0.0, 31.92], [-4.24, 2.45, 33.63], [-2.21, 1.21, 35.33], [-4.29, -0.02, 37.3], [-4.4, 2.4, 39.03], [-4.24, 4.9, 7.49], [-6.36, 3.68, 9.19], [-6.36, -1.22, 11.21], [-4.24, 4.9, 12.87], [-6.36, 3.67, 14.59], [-6.36, -1.22, 16.3], [-4.24, 4.9, 17.96], [-6.36, 3.67, 19.99], [-6.36, -1.22, 21.7], [-4.24, 4.9, 24.81], [-6.36, 3.67, 26.51], [-6.36, -1.22, 28.54], [-4.24, 4.9, 30.2], [-6.36, 3.67, 31.92], [-6.36, -1.22, 33.63], [-4.18, 4.83, 35.42], [-6.42, 3.58, 37.32], [-6.38, -1.28, 39.11], [-12.73, -2.45, 7.49], [-14.85, -3.67, 9.19], [-14.85, -1.22, 11.21], [-12.73, -2.45, 12.87], [0.0, 0.0, 14.59], [0.0, 2.45, 16.3], [-12.73, -2.45, 17.96], [0.0, 0.0, 19.99], [0.0, 2.45, 21.7], [-12.73, -2.45, 24.81], [0.0, 0.0, 26.51], [0.0, 2.45, 28.54], [-12.73, -2.45, 30.2], [0.0, 0.0, 31.92], [0.0, 2.45, 33.63], [-12.66, -2.43, 35.55], [-0.18, 7.28, 37.4], [-14.46, -1.13, 39.53], [-14.85, 1.23, 7.49], [-2.12, 3.68, 9.19], [-2.12, 6.13, 11.21], [0.0, 4.9, 12.87], [-2.12, 3.67, 14.59], [-2.12, 6.12, 16.3], [0.0, 4.9, 17.96], [-2.12, 3.67, 19.99], [-2.12, 6.12, 21.7], [0.0, 4.9, 24.81], [-2.12, 3.67, 26.51], [-2.12, 6.12, 28.54], [0.0, 4.9, 30.2], [-2.12, 3.67, 31.92], [-2.12, 6.12, 33.63], [-0.06, 4.97, 35.53], [-2.16, 3.7, 37.29], [-2.26, 6.12, 39.04], [-12.81, 2.5, 59.34], [-0.08, 4.34, 59.71], [-10.66, 0.66, 59.03], [-0.74, 6.19, 57.45], [-13.17, 0.67, 57.05], [-10.74, 2.49, 56.68], [-0.8, 4.38, 55.08], [-13.23, 2.51, 54.68], [-10.81, 0.62, 54.29], [-0.85, 6.18, 52.79], [-11.44, 2.5, 52.12], [-13.64, 0.67, 52.05], [-12.72, 2.47, 49.52], [-0.07, 4.31, 49.46], [-10.66, 0.62, 48.79], [-0.71, 6.19, 47.29], [-13.13, 0.63, 46.9], [-10.71, 2.44, 46.5], [-0.73, 4.35, 44.91], [-13.16, 2.48, 44.46], [-10.73, 0.62, 44.18], [-0.77, 6.17, 42.58], [-11.32, 2.47, 42.05], [-13.57, 0.67, 41.72], [-12.81, -1.17, 59.34], [-0.08, 0.67, 59.71], [-10.66, 4.33, 59.03], [-0.74, 2.51, 57.45], [-13.17, -3.01, 57.05], [-10.74, -1.18, 56.68], [-0.8, 0.71, 55.08], [-13.23, -1.16, 54.68], [-10.81, 4.3, 54.29], [-0.85, 2.51, 52.79], [-11.44, -1.17, 52.12], [-13.64, -3.01, 52.05], [-12.72, -1.21, 49.52], [-0.07, 0.63, 49.46], [-10.66, 4.3, 48.79], [-0.71, 2.52, 47.29], [-13.13, -3.04, 46.9], [-10.71, -1.24, 46.5], [-0.73, 0.63, 44.91], [-13.18, -1.2, 44.5], [-10.72, 4.31, 44.17], [-0.76, 2.49, 42.68], [-11.44, -1.19, 42.06], [-13.56, -3.03, 41.72], [-5.38, 4.34, 59.34], [-7.51, 2.5, 59.71], [-3.24, 2.5, 59.03], [-8.17, 4.35, 57.45], [-5.74, 2.51, 57.05], [-3.32, 4.33, 56.68], [-8.23, 2.54, 55.08], [-5.81, 4.35, 54.68], [-3.38, 2.46, 54.29], [-8.28, 4.35, 52.79], [-4.01, 4.34, 52.12], [-6.21, 2.51, 52.05], [-5.29, 4.3, 49.52], [-7.49, 2.47, 49.46], [-3.23, 2.46, 48.79], [-8.13, 4.35, 47.29], [-5.7, 2.47, 46.9], [-3.28, 4.27, 46.5], [-8.17, 2.48, 44.91], [-5.74, 4.28, 44.49], [-3.3, 2.46, 44.15], [-8.17, 4.29, 42.57], [-4.01, 4.28, 41.98], [-6.17, 2.41, 41.59], [-5.38, 0.66, 59.34], [-7.51, -1.17, 59.71], [-3.24, 6.17, 59.03], [-8.17, 0.68, 57.45], [-5.74, -1.17, 57.05], [-3.32, 0.65, 56.68], [-8.23, -1.13, 55.08], [-5.81, 0.68, 54.68], [-3.38, 6.14, 54.29], [-8.28, 0.67, 52.79], [-4.01, 0.67, 52.12], [-6.21, -1.17, 52.05], [-5.29, 0.63, 49.52], [-7.49, -1.2, 49.46], [-3.23, 6.14, 48.79], [-8.13, 0.68, 47.29], [-5.7, -1.2, 46.9], [-3.28, 0.6, 46.5], [-8.13, -1.2, 44.9], [-5.74, 0.66, 44.49], [-3.33, 6.13, 44.15], [-8.19, 0.64, 42.59], [-3.96, 0.63, 41.99], [-6.12, -1.18, 41.95]], "relaxed_positions_A": [[-10.6, 1.23, 7.49], [-12.72, 0.0, 9.19], [-12.73, 2.45, 11.21], [-10.61, 1.22, 12.87], [-12.73, 0.0, 14.59], [-12.73, 2.45, 16.3], [-10.61, 1.22, 17.96], [-12.73, 0.0, 19.99], [-12.73, 2.45, 21.7], [-10.61, 1.22, 24.81], [-12.73, 0.0, 26.51], [-12.73, 2.45, 28.54], [-10.61, 1.22, 30.2], [-12.73, 0.0, 31.92], [-12.73, 2.45, 33.63], [-10.59, 1.24, 35.3], [-12.69, -0.18, 37.4], [-13.1, 2.59, 39.35], [-6.36, 1.23, 7.49], [-8.48, 0.0, 9.19], [-8.48, 2.45, 11.21], [-6.36, 1.22, 12.87], [-8.49, 0.0, 14.59], [-8.49, 2.45, 16.3], [-6.36, 1.22, 17.96], [-8.49, 0.0, 19.99], [-8.49, 2.45, 21.7], [-6.36, 1.22, 24.81], [-8.49, 0.0, 26.51], [-8.49, 2.45, 28.54], [-6.36, 1.22, 30.2], [-8.49, 0.0, 31.92], [-8.49, 2.45, 33.63], [-6.35, 1.27, 35.22], [-8.42, 0.09, 37.24], [-8.27, 2.44, 39.19], [-8.48, 4.9, 7.49], [-10.6, 3.68, 9.19], [-10.61, -1.22, 11.21], [-8.49, 4.9, 12.87], [-10.61, 3.67, 14.59], [-10.61, -1.22, 16.3], [-8.49, 4.9, 17.96], [-10.61, 3.67, 19.99], [-10.61, -1.22, 21.7], [-8.49, 4.9, 24.81], [-10.61, 3.67, 26.51], [-10.61, -1.22, 28.54], [-8.49, 4.9, 30.2], [-10.61, 3.67, 31.92], [-10.61, -1.22, 33.63], [-8.51, 4.93, 35.31], [-10.56, 3.66, 37.28], [-10.42, -1.23, 38.86], [-2.12, 1.23, 7.49], [-4.24, 0.0, 9.19], [-4.24, 2.45, 11.21], [-2.12, 1.22, 12.87], [-4.24, 0.0, 14.59], [-4.24, 2.45, 16.3], [-2.12, 1.22, 17.96], [-4.24, 0.0, 19.99], [-4.24, 2.45, 21.7], [-2.12, 1.22, 24.81], [-4.24, 0.0, 26.51], [-4.24, 2.45, 28.54], [-2.12, 1.22, 30.2], [-4.24, 0.0, 31.92], [-4.24, 2.45, 33.63], [-2.17, 1.25, 35.27], [-4.27, -0.01, 37.25], [-4.36, 2.43, 38.97], [-4.24, 4.9, 7.49], [-6.36, 3.68, 9.19], [-6.36, -1.22, 11.21], [-4.24, 4.9, 12.87], [-6.36, 3.67, 14.59], [-6.36, -1.22, 16.3], [-4.24, 4.9, 17.96], [-6.36, 3.67, 19.99], [-6.36, -1.22, 21.7], [-4.24, 4.9, 24.81], [-6.36, 3.67, 26.51], [-6.36, -1.22, 28.54], [-4.24, 4.9, 30.2], [-6.36, 3.67, 31.92], [-6.36, -1.22, 33.63], [-4.23, 4.89, 35.29], [-6.38, 3.66, 37.29], [-6.36, -1.22, 39.1], [-12.73, -2.45, 7.49], [-14.85, -3.67, 9.19], [-14.85, -1.22, 11.21], [-12.73, -2.45, 12.87], [0.0, 0.0, 14.59], [0.0, 2.45, 16.3], [-12.73, -2.45, 17.96], [0.0, 0.0, 19.99], [0.0, 2.45, 21.7], [-12.73, -2.45, 24.81], [0.0, 0.0, 26.51], [0.0, 2.45, 28.54], [-12.73, -2.45, 30.2], [0.0, 0.0, 31.92], [0.0, 2.45, 33.63], [-12.7, -2.44, 35.43], [-0.14, 7.22, 37.36], [-14.48, -1.1, 39.57], [-14.85, 1.23, 7.49], [-2.12, 3.68, 9.19], [-2.12, 6.13, 11.21], [0.0, 4.9, 12.87], [-2.12, 3.67, 14.59], [-2.12, 6.12, 16.3], [0.0, 4.9, 17.96], [-2.12, 3.67, 19.99], [-2.12, 6.12, 21.7], [0.0, 4.9, 24.81], [-2.12, 3.67, 26.51], [-2.12, 6.12, 28.54], [0.0, 4.9, 30.2], [-2.12, 3.67, 31.92], [-2.12, 6.12, 33.63], [-0.02, 4.94, 35.4], [-2.11, 3.64, 37.3], [-2.24, 6.1, 38.96], [-12.73, 2.5, 59.36], [-0.0, 4.34, 59.74], [-10.58, 0.65, 59.05], [-0.66, 6.18, 57.47], [-13.09, 0.66, 57.07], [-10.66, 2.49, 56.7], [-0.72, 4.38, 55.1], [-13.15, 2.51, 54.7], [-10.73, 0.62, 54.32], [-0.77, 6.18, 52.82], [-11.36, 2.5, 52.14], [-13.56, 0.67, 52.08], [-12.64, 2.46, 49.55], [0.01, 4.3, 49.48], [-10.58, 0.62, 48.81], [-0.63, 6.19, 47.31], [-13.05, 0.63, 46.92], [-10.63, 2.43, 46.52], [-0.68, 4.35, 44.92], [-13.16, 2.49, 44.45], [-10.74, 0.61, 44.21], [-0.79, 6.16, 42.59], [-11.29, 2.46, 42.05], [-13.58, 0.66, 41.79], [-12.73, -1.18, 59.36], [-0.0, 0.66, 59.74], [-10.58, 4.33, 59.05], [-0.66, 2.51, 57.47], [-13.09, -3.01, 57.07], [-10.66, -1.19, 56.7], [-0.72, 0.7, 55.1], [-13.15, -1.16, 54.7], [-10.73, 4.29, 54.32], [-0.77, 2.51, 52.82], [-11.36, -1.18, 52.14], [-13.56, -3.01, 52.08], [-12.64, -1.21, 49.55], [0.01, 0.63, 49.48], [-10.58, 4.3, 48.81], [-0.63, 2.51, 47.31], [-13.05, -3.05, 46.92], [-10.63, -1.24, 46.52], [-0.69, 0.62, 44.93], [-13.18, -1.21, 44.51], [-10.73, 4.3, 44.19], [-0.78, 2.48, 42.7], [-11.43, -1.2, 42.07], [-13.58, -3.05, 41.78], [-5.3, 4.33, 59.36], [-7.43, 2.5, 59.74], [-3.16, 2.49, 59.05], [-8.09, 4.35, 57.47], [-5.66, 2.5, 57.07], [-3.24, 4.32, 56.7], [-8.15, 2.54, 55.1], [-5.73, 4.35, 54.7], [-3.3, 2.46, 54.32], [-8.2, 4.34, 52.82], [-3.93, 4.34, 52.14], [-6.13, 2.5, 52.08], [-5.21, 4.3, 49.55], [-7.41, 2.47, 49.48], [-3.15, 2.46, 48.81], [-8.05, 4.35, 47.31], [-5.62, 2.47, 46.92], [-3.21, 4.27, 46.52], [-8.11, 2.49, 44.91], [-5.75, 4.28, 44.46], [-3.32, 2.46, 44.17], [-8.18, 4.31, 42.59], [-3.98, 4.3, 41.97], [-6.16, 2.4, 41.76], [-5.3, 0.66, 59.36], [-7.43, -1.18, 59.74], [-3.16, 6.17, 59.05], [-8.09, 0.67, 57.47], [-5.66, -1.17, 57.07], [-3.24, 0.65, 56.7], [-8.15, -1.14, 55.1], [-5.73, 0.67, 54.7], [-3.3, 6.13, 54.32], [-8.2, 0.67, 52.82], [-3.93, 0.66, 52.14], [-6.13, -1.17, 52.08], [-5.21, 0.63, 49.55], [-7.41, -1.21, 49.48], [-3.15, 6.13, 48.81], [-8.05, 0.68, 47.31], [-5.62, -1.21, 46.92], [-3.21, 0.59, 46.52], [-8.1, -1.2, 44.91], [-5.75, 0.66, 44.46], [-3.34, 6.12, 44.18], [-8.23, 0.64, 42.61], [-3.91, 0.63, 41.99], [-6.12, -1.15, 41.98]], "largest_force_eV_per_A": 0.052}, "notes_on_the_results": {"warnings": ["The Fermi level has reached r²SCAN's own conduction band, whose carriers hold it back, so the barriers are less sure. The edges are read just behind the relaxed atoms.", "A negative barrier's size isn't reliable, since the edges were corrected after the charge had settled, and the k-mesh misses the band's extremum. It means that there is little or no barrier, and that the other is about the gap."]}, "run_times": ["structure search with the learned potential PET-MAD and D3 (222 atoms): 329 s on 16 vCPUs (AMD EPYC).", "r²SCAN+rVV10 potentials and edges of a bulk crystal in our DFT code (9 atoms): 9 s on 16 vCPUs (AMD EPYC).", "HSE06 band edges of a bulk crystal in our DFT code (9 atoms): 17 s on 16 vCPUs (AMD EPYC).", "r²SCAN+rVV10 relaxation of a slab in our DFT code (222 atoms): 1,120 s on 60 vCPUs (Intel Xeon).", "r²SCAN+rVV10 single point of a slab in our DFT code (222 atoms): 959 s on 60 vCPUs (Intel Xeon).", "r²SCAN+rVV10 relaxation of a slab in our DFT code, 2 runs (96 to 126 atoms): 125 to 328 s each on 16 vCPUs (AMD EPYC, Intel Xeon).", "r²SCAN+rVV10 single point of a slab in our DFT code, 2 runs (96 to 126 atoms): 308 to 409 s each on 16 vCPUs (AMD EPYC, Intel Xeon).", "r²SCAN+rVV10 relaxation of a slab in our DFT code, with no result as it stopped with an error, 2 runs: 553 to 852 s each on 16 vCPUs (Intel Xeon)."]}